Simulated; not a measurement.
{"formula": "Ra(IO3)2", "space_group": "C2/c", "property": "Bader charges", "method": {"name": "r²SCAN, with Bader's analysis of the density", "program": "our DFT code", "known_error": "In our tests on over 100 crystals, our DFT code's and VASP's mean charges of an element differed by 0.01 e in the median, and by about 0.3 e at most, in perchlorates, where our DFT code's match a calculation with all the electrons."}, "notes": ["A Bader charge is not an oxidation state: in a salt it's usually smaller, and in an alloy it also counts how the atoms share the space.", "Our own script averages the atoms' charges, and gives any maximum of the density on a bond between two like atoms of a non-metal or metalloid to those atoms.", "The values leave out spin–orbit coupling.", "The remaining notes are on the crystal's structure and ground state.", "Rough estimates, from structures that learned potentials relaxed, put some other structures of this formula higher, and DFT didn't calculate them.", "Nearly all the compounds of Ra from which the hull is built are copies of like elements' compounds, so a missing competing phase is likelier than usual.", "The gap in r²SCAN is typically 20 to 30% too narrow, by our tests."], "values": {"mean_charges_e": {"Ra": 1.74, "I": 2.64, "O": -1.17}, "mean_basin_volumes_Å3": {"Ra": 28.0, "I": 18.7, "O": 16.8}}, "structure": {"cell": {"a": 12.823, "b": 8.033, "c": 8.751, "beta": 128.96}, "sites": [["Ra", "4e", 0, 0.1299, 0.25], ["I", "8f", 0.18, 0.4717, 0.686], ["O", "8f", 0.0809, 0.3401, 0.0763], ["O", "8f", 0.1527, 0.0603, 0.6578], ["O", "8f", 0.1823, 0.4041, 0.4904]], "relaxed_in": "r²SCAN", "starting_structure": "a guess, made by putting other elements into another crystal's structure, with its cell estimated from like compounds, by learned potentials and a fit to DFT's volumes"}, "ground_state": {"method": "r²SCAN", "program": "our DFT code", "energy_above_hull_meV_per_atom": 0, "magnetic_order": "none"}, "notes_on_the_results": {"notes": ["The basins leave out 5% of the cell, where the density is under 0.001 electrons per bohr³."]}, "run_times": {"this_property": ["Our DFT code, r²SCAN single point with Bader charges (18 atoms, 5×5×5 k-mesh): 18 s on 16 vCPUs (Intel Xeon)."]}}